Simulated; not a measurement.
{"series": "Adsorption of compounds of C on amorphous InGaZnO₄ with 6.9 OH per nm²", "what_changes": "the ligands", "about": "These values are gathered from the members' own records, and the series may have further members that aren't given here. A pair of members is compared in the methods that have both. The methods disagree on it if two put it in opposite orders, each by more than any stated margin, and it's otherwise too close to tell if one is within that margin. Signs are counted likewise. A percentage is null where the mean size is within the margin. Agreement between methods doesn't show that they're right.", "quantities": [{"quantity": "adsorption energy, in eV", "methods_and_checks": ["Plane-wave PAW DFT, with one adsorbate in a periodic slab's cell. A learned potential proposed the poses, r²SCAN+rVV10 relaxed the best, and the other functionals took its lowest structure, which they relaxed again on metals and left as it was elsewhere, so another form may be lower in them. Each value is for the lowest structure found in which the adsorbate stays whole, counted from the clean slab and the free adsorbate, and is negative for binding. A member that reacted in every start, or in effect in its lowest structure, is missing. Reactions weren't searched for and no barrier was calculated, so a member with no remark on a lower product may be only metastable too. Members can also differ in their cell, as each one's coverage shows, and unlike surfaces in their slab's thickness and in how fully they're ended."], "members": [{"member": "CH4", "note": "0.9 per nm²; no bond to the surface, reaching below the outermost atoms; counted from a metastable form of the clean slab; its class is unchecked against measurements", "r²SCAN+rVV10": -0.27, "rev-vdW-DF2": -0.23, "RPBE-D3": -0.34, "HSE06-D3": -0.28, "ωB97M-V": -0.28}, {"member": "CHF3", "note": "0.9 per nm²; hydrogen-bonded, reaching below the outermost atoms; counted from a metastable form of the clean slab; its class is unchecked against measurements", "r²SCAN+rVV10": -0.51, "rev-vdW-DF2": -0.41, "RPBE-D3": -0.39, "HSE06-D3": -0.41, "ωB97M-V": -0.5}, {"member": "CF4", "note": "0.9 per nm²; no bond to the surface; counted from a metastable form of the clean slab; its class is unchecked against measurements", "r²SCAN+rVV10": -0.35, "rev-vdW-DF2": -0.22, "RPBE-D3": -0.18, "HSE06-D3": -0.23, "ωB97M-V": -0.33}], "agreement": {"margin": 0.05, "all methods": {"on_each_member's_sign": {"agree": 3, "disagree": 0}, "on_each_pair's_order": {"agree": 1, "disagree": 1, "too_close_to_tell": 1}}, "rev-vdW-DF2 against r²SCAN+rVV10": {"on_each_member's_sign": {"agree": 3, "disagree": 0}, "on_each_pair's_order": {"agree": 2, "disagree": 0, "too_close_to_tell": 1}, "mean_difference": 0.09, "mean_absolute_difference_as_percent_of_the_mean_size": 23.9, "mean_absolute_difference_in_changes_between_members_as_percent_of_their_mean_size": 37.5}, "RPBE-D3 against r²SCAN+rVV10": {"on_each_member's_sign": {"agree": 3, "disagree": 0}, "on_each_pair's_order": {"agree": 1, "disagree": 1, "too_close_to_tell": 1}, "mean_difference": 0.0733, "mean_absolute_difference_as_percent_of_the_mean_size": 31.9, "mean_absolute_difference_in_changes_between_members_as_percent_of_their_mean_size": 100.0}, "HSE06-D3 against r²SCAN+rVV10": {"on_each_member's_sign": {"agree": 3, "disagree": 0}, "on_each_pair's_order": {"agree": 2, "disagree": 0, "too_close_to_tell": 1}, "mean_difference": 0.07, "mean_absolute_difference_as_percent_of_the_mean_size": 20.4, "mean_absolute_difference_in_changes_between_members_as_percent_of_their_mean_size": 54.2}, "ωB97M-V against r²SCAN+rVV10": {"on_each_member's_sign": {"agree": 3, "disagree": 0}, "on_each_pair's_order": {"agree": 2, "disagree": 0, "too_close_to_tell": 1}, "mean_difference": 0.00667, "mean_absolute_difference_as_percent_of_the_mean_size": 3.5, "mean_absolute_difference_in_changes_between_members_as_percent_of_their_mean_size": 12.5}}}]}